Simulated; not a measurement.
{"reaction": "Ti(CH3)Cl3 + H → Ti(CH2)Cl3 + H2", "what": "Abstraction in the gas: H takes H from C.", "about": "One reaction of two uncharged molecules in the gas. The first is a precursor for atomic layer or chemical vapour deposition, a fragment of one or the product of its earlier exchanges, and the other a co-reactant, etchant, by-product or radical that it may meet. Such reactions run where doses overlap, and are only analogues of those on a surface. The reaction was listed by rule, so the same pair may react faster in another way, and its molecules may never have been made. Each is taken as a monomer, though some, such as BH3 and many of Al's, dimerise. Formulas show which atoms are joined, and no multiple bonds.", "method": {"program": "PySCF 2.15.1, in Gaussian basis sets with density fitting. Elements beyond Kr have scalar-relativistic core potentials, and lighter ones no relativity.", "search": "The learned potential OrbMol-v2 searched each molecule's shapes, conformers and spins. It sought the path from random guesses with the bonds half made, and by drawing the free molecules together, and followed each saddle down on both sides. Isomers of one complex are taken to interconvert freely.", "structures": "The lowest few forms of each molecule and the lowest path's saddles were relaxed in ωB97X-D3(BJ), in def2-TZVP with def2-SVP on C and H. So were that path's intermediates, and the reactants' complex and the deepest one where the potential binds them by over 34 kJ/mol, in one whole spin. That functional also gave the harmonic vibrations (by finite differences), the dipoles, the Mayer bond orders and the Hirshfeld charges, whose free atoms are spherical, spin-restricted Hartree–Fock ones.", "energies": "Single points on those structures in def2-TZVPD, with no counterpoise correction. ωB97M-V is the main method, and each molecule has the spin that is lowest in it. Open shells are unrestricted, and so is a singlet saddle, pair's complex or molecule with a partly filled d shell, where ωB97X-D3(BJ) finds that lower. Those states were tested for stability only in that functional, from which the others start. The d⁰ molecules of Cr, Ru and Os were tested too, unless a doubt says otherwise, but are taken as open shells only where all four functionals prefer that by 8 kJ/mol or more, since exact exchange favours it. Other singlet molecules are restricted and untested. r²SCAN has no exact exchange, and usually puts barriers too low. Spin–orbit coupling is left out, but for the levels of free O, OH and halogen atoms, which are from separate first-order PBE0 runs in our DFT code.", "CCSD(T)": "On restricted Hartree–Fock orbitals with a frozen core, in def2-TZVPP, plus MP2's change on going to def2-QZVPP. It isn't extrapolated to a complete basis. Transition metals' outer s and p shells, and the d shells of Ga to Br and In to I, are correlated in these valence bases with no counterpoise correction, which overbinds their saddles and complexes (by up to 26 kJ/mol, or 39%, in a few tests in MP2).", "thermal_terms": "Ideal gases at 1 bar, of rigid rotors with unscaled harmonic vibrations, each in one conformer. The entropy of modes under about 100 cm⁻¹ is damped by Grimme's formula. All the methods share these terms.", "rates": "Transition-state theory from the free reactants over each saddle, with Eckart's tunnelling. That is in series with their meeting, as hard spheres 5 Å across, and with the products' parting, by detailed balance with such a meeting (or for a single product, with its falling apart at kT/h). They're forward rates, in the limit of high pressure, with any complex in a steady state. An error of 10 kJ/mol changes one eightfold at 300 °C. The shared entropies' error can be tenfold too, and isn't in the spread."}, "known_errors": ["Against measurements on small molecules, ωB97M-V missed three of our five marks. Its reaction enthalpies are off by 7 kJ/mol on average (8%) in 27 cases with no transition metal, which passed, and by 20 (24%) in 14 with one, which missed. Its 16 rates of abstraction are off threefold on average, which passed. Its 12 other rates are off twentyfold, and their changes between like cases by 106%, which missed. The worst are its only two of transition metals: Ti(NMe2)4 with NH3 is ten million times too slow, for no known reason, and Fe(CO)4 with H2, which changes spin, 20,000 times too fast. Its 20 activation energies are off by 7 kJ/mol (42%), which missed. In that order CCSD(T), which lacks that Ti case, is off by 6%, 16%, elevenfold, eightfold and 21%. Four more cases have no calculated rate. Nearly all the rates are of silanes and germanes, and none is of Mo, W, Ru, Rh or Ir, nor of an exchange between centres, a silylation, an addition to an oxo or a transfer of O.", "In 47 random cases with a rate, most of them small, a separate search from other random starts gave one over ten times higher in 1 (2%), by 300,000 times, and over ten times lower in 2.", "DFT refines only the potential's lowest saddle for a stage, unless that fails. "], "molecules": {"Ti(CH3)Cl3": {"spin": "singlet", "reacting_bonds": ["C–H 1.10 Å, order 0.91"], "dipole_D": 1.74, "symmetry_number": 3}, "H": {"spin": "doublet", "dipole_D": 0.0, "symmetry_number": 1}, "Ti(CH2)Cl3": {"spin": "doublet", "dipole_D": 2.14, "symmetry_number": 1}, "H2": {"spin": "singlet", "reacting_bonds": ["H–H 0.76 Å, order 1.00"], "dipole_D": 0.0, "symmetry_number": 2}}, "reaction_enthalpy_at_298_K_kJ_mol": {"ωB97M-V": -15.7, "PW6B95-D3(BJ)": -19.1, "PBE0-D3(BJ)": -12.2, "r²SCAN-D4": -30.8, "CCSD(T)": -19.6, "range": "18.6 kJ/mol, 95% of their mean size", "signs": "agree"}, "of_which_zero_point_kJ_mol": -7.8, "reaction_entropy_at_298_K_J_mol_K": 42.8, "ωB97M-V_reaction_free_energy_at_1_bar_kJ_mol": {"100 °C": -31.4, "200 °C": -35.3, "300 °C": -39.3, "400 °C": -43.2}, "paths": [{"whole_spin": "doublet", "tries": 264, "path": "The lowest found. A lower one may exist.", "stages": [{"saddle_between": "the reactants' complex and the products' complex, by descents in DFT", "imaginary_mode_cm-1": "1468i", "enthalpy_over_the_free_reactants_at_298_K_kJ_mol": {"ωB97M-V": 30.9, "PW6B95-D3(BJ)": 19.9, "PBE0-D3(BJ)": 16.0, "r²SCAN-D4": -1.6, "CCSD(T)": 30.2, "range": "32.5 kJ/mol, 165% of their mean size", "signs": "too near zero to tell"}, "of_which_zero_point_kJ_mol": -6.6, "entropy_at_298_K_J_mol_K": -86.4, "parting": ["C–H 1.32 Å, order 0.48"], "forming": ["H–H 0.96 Å, order 0.48"], "charge_on_the_first_reactants_atoms_e": -0.03, "spin_on_them": 0.56, "structure_Å": "Ti 0.00 0.00 0.00; C -0.78 -0.25 -1.82; H -1.88 -0.25 -1.87; H -0.46 -1.49 -2.13; H -0.32 0.34 -2.63; Cl -0.50 2.04 0.57; Cl -0.99 -1.50 1.22; Cl 2.13 -0.32 -0.27; H -0.33 -2.35 -2.53"}], "lowest_complexes_found": [{"what": "the reactants' complex", "enthalpy_over_the_free_reactants_at_298_K_kJ_mol": {"ωB97M-V": 1.1, "PW6B95-D3(BJ)": -1.0, "PBE0-D3(BJ)": -1.2, "r²SCAN-D4": -1.5, "range": "2.6 kJ/mol, of values near zero", "signs": "too near zero to tell"}, "entropy_at_298_K_J_mol_K": -56.3, "parting": ["C–H 1.10 Å, order 0.91"], "forming": ["H–H 3.07 Å, order 0.00"], "charge_on_the_first_reactants_atoms_e": -0.02, "spin_on_them": 0.03}]}], "rates": {"°C": [100, 200, 300, 400], "log10_rate_constant_cm3_per_molecule_and_s": {"ωB97M-V": [-14.6, -13.8, -13.3, -12.8], "PW6B95-D3(BJ)": [-13.1, -12.6, -12.2, -12.0], "PBE0-D3(BJ)": [-12.6, -12.2, -11.9, -11.6], "r²SCAN-D4": [-10.6, -10.6, -10.5, -10.4], "CCSD(T)": [-14.5, -13.8, -13.2, -12.8], "range": [4.0, 3.2, 2.8, 2.4]}, "ωB97M-V_log10_chance_per_collision": [-6.0, -5.2, -4.7, -4.3], "ωB97M-V_limited_at_300_°C_by": "a saddle", "ωB97M-V_tunnelling_factor_at_the_highest_saddle": [4.5, 2.5, 1.9, 1.6]}, "run_times": ["search over shapes, conformers and spins, with the learned potential OrbMol-v2, 3 runs (2 to 8 atoms): 12 to 20 s each on 4 vCPUs (AMD EPYC, Intel Xeon).", "ωB97X-D3(BJ) relaxations and vibrations, and single points in four functionals, in PySCF (8 atoms): 237 s on 8 vCPUs (AMD EPYC).", "ωB97X-D3(BJ) relaxations and vibrations, and single points in four functionals, in PySCF, 2 runs (1 to 2 atoms): 3 to 8 s each on 4 vCPUs (AMD EPYC).", "ωB97X-D3(BJ) relaxations and vibrations, and single points in four functionals, in PySCF (7 atoms): 847 s on 16 vCPUs (AMD EPYC).", "search for a reaction's path, with the learned potential OrbMol-v2, 2 runs (9 atoms): 185 to 195 s each on 16 vCPUs (AMD EPYC).", "ωB97X-D3(BJ) saddle search and vibrations, and single points in four functionals, in PySCF (9 atoms): 967 s on 8 vCPUs (AMD EPYC).", "ωB97X-D3(BJ) relaxation of a complex, its vibrations, and single points in four functionals, in PySCF (9 atoms): 458 s on 8 vCPUs (AMD EPYC).", "CCSD(T) in a triple-zeta basis, and MP2 in that and a quadruple-zeta one, in PySCF, 2 runs (7 to 9 atoms): 1,995 to 3,595 s each on 16 vCPUs (AMD EPYC).", "CCSD(T) in a triple-zeta basis, and MP2 in that and a quadruple-zeta one, in PySCF (8 atoms): 796 s on 8 vCPUs (AMD EPYC).", "CCSD(T) in a triple-zeta basis, and MP2 in that and a quadruple-zeta one, in PySCF, 2 runs (1 to 2 atoms): 2 to 4 s each on 4 vCPUs (AMD EPYC)."]}